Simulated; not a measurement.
{"formula": "TiO(SeO4)", "space_group": "C2/c", "property": "effective masses", "method": {"name": "r²SCAN without spin–orbit coupling or phonons, as the bare bands' conductivity masses, averaged over each edge's carriers at 300 K", "program": "The DFT code and BoltzTraP2 26.3.1"}, "notes": ["A carrier's mass is the harmonic mean over directions.", "The distance to the next band is the least at one k-point, among the states within 0.1 eV of the edge.", "Coordinates of k are in the reciprocal axes of the conventional cell.", "The remaining notes are on the crystal's structure and ground state.", "In a wide-gap oxide of Ti, V, Nb, Ta, Mo or W, the gap in r²SCAN is typically 0 to 15% below the measured edge of absorption, by our tests."], "caution": "Some of these results are doubtful; see the notes after them.", "values": {"electron_mass_mₑ": 4.8, "electron_masses_by_direction_mₑ": {"at 3° from the normal to the bc plane": 1.9, "at 3° from c": 16, "along b": 45}, "electron_density_of_states_mass_mₑ": 5.6, "effective_density_of_conduction_states_at_300_K_per_cm3": 3.3e+20, "conduction_bottom_at": "near k = (0, 0.83, 0)", "distance_to_the_next_conduction_band_eV": 0.0, "hole_mass_mₑ": 7.2, "hole_masses_by_direction_mₑ": {"at 13° from [101]": 3.9, "along b": 7.8, "at 20° from [10−1]": 34}, "hole_density_of_states_mass_mₑ": 11, "effective_density_of_valence_states_at_300_K_per_cm3": 9.5e+20, "valence_top_at": "near k = (0, 0.83, 0)", "distance_to_the_next_valence_band_eV": 0.0}, "structure": {"cell": {"a": 5.321, "b": 14.18, "c": 9.767, "beta": 90.97}, "sites": [["Ti", "4c", 0.25, 0.25, 0], ["Ti", "4e", 0, 0.5926, 0.25], ["Se", "8f", 0.2482, 0.1091, 0.5647], ["O", "8f", 0.0346, 0.1513, 0.9112], ["O", "8f", 0.0477, 0.3041, 0.4055], ["O", "8f", 0.1856, 0.3283, 0.8498], ["O", "8f", 0.2173, 0.4756, 0.3269], ["O", "8f", 0.2361, 0.4303, 0.5938]], "relaxed_in": "r²SCAN", "starting_structure": "a guess, made by putting other elements into another crystal's structure, and relaxing or resizing it with learned potentials"}, "ground_state": {"method": "r²SCAN", "program": "dft", "energy_above_hull_meV_per_atom": 19, "magnetic_order": "none"}, "notes_on_the_results": {"notes": ["The remaining notes are on the crystal's structure and ground state.", "An estimate puts this formula's other structure higher. It rests on a stored DFT result in the DFT code's r²SCAN+rVV10, shifted by a fit to the scale of the DFT code's r²SCAN. Only the shift depends on a structure that a learned potential relaxed."], "on_the_method": {"known_error": "We have no test on bands as narrow as its electrons' and holes', whose masses depend strongly on the functional, and whose real carriers often hop as small polarons."}}, "run_times": {"this_property": ["r²SCAN single point with band energies, 5 runs (28 atoms, 30 k-points): from 10 s (bands at 47 k-points) to 51 s (bands at 320 k-points) on 16 vCPUs (AMD EPYC), summing to 3.0 min.", "r²SCAN single point with band energies (28 atoms, 30 k-points, bands at 1 k-point): 18 s on 4 vCPUs (AMD EPYC).", "BoltzTraP2, band interpolation and Boltzmann transport (28 atoms, 9 bands, 565 irreducible k-points): 8 s on 4 vCPUs (AMD EPYC).", "Together these used 49 vCPU-minutes."]}}